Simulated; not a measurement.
{"property": "segregation of a dopant, solute or vacancy to a planar fault", "host": "Si", "host_structure": "diamond-cubic", "fault": "intrinsic stacking fault on (1 1 1)", "guest": "In on a site of Si, neutral, with its carrier, as in a heavily doped crystal", "series": ["Guests on sites of Si at the intrinsic stacking fault on (1 1 1) in diamond-cubic Si"], "definition": "A segregation energy is that of the cell with the guest at a site, less that with it at the reference, 12.2 Å from the fault's middle. A negative one means that the fault binds the guest. The record is for this charge alone, which needn't be the stable one. The dopant's carrier stays in the cell, at 2.6×10²⁰ per cm³, so a shallow one stands for a heavily doped crystal, and not for a lone neutral dopant.", "method": "r²SCAN in VASP 6.6.1, with plane waves and PAW, in a fixed periodic cell of 192 sites, in which the faults lie 25 Å apart and the guest 13.3 Å from its images. The learned potential PET-MAD, which knows no charge, relaxed 24 starts, with the guest or its neighbours pushed off each site. r²SCAN relaxed every atom, from each ideal site, shaken and without symmetry. It took the PAW files Si and In_d, and our own optimiser moved the atoms. Any Bader charges are critic2's, on VASP's grid, and any moments are within the PAW spheres. The plane waves had a cutoff of 350 eV, with Gaussian smearing of 0.05 eV, and energies are taken to zero width. It was relaxed on 3×3×1 k-points, and its energy is on 5×5×2. Each final structure was run with and without spin, on the coarser mesh, unless it had closed shells and a gap of over 0.4 eV, and the lower state kept. HSE06 and PBEsol repeated the main sites as single points on r²SCAN's structures, at 350 and 350 eV. The structures were scaled by 0.999 for PBEsol, which brings the pure host to that functional's own volume. HSE06 began from r²SCAN's spin, at the one k-point (¼, ¼, ¼) and with a coarser grid for the orbitals, and its energies add r²SCAN's change from those to its own mesh and grid. There is no spin–orbit coupling, and no vibration or temperature. Neighbours are listed out to 2.87 Å, or to 1.22 times the nearest one's distance if that is more. The clean fault's and the perfect crystal's values are from smaller cells, with their own meshes and cutoffs.", "known_errors": "No segregation energy has been checked against a measurement. Wider or longer cells moved ten guests' energies by 0.003 eV (3%) on average, and at most by 0.019. A search with about three times the starts, and harder shakes, changed one of 32 cases drawn at random by over 0.01 eV: an interstitial H, by 0.08. None of those guests had a lone pair. Any checks and tests that are quoted were made in another program, our DFT code, on like cells. On 33 cases in semiconductors, the two programs' segregation energies differed on average by 0.005 eV (2%) in r²SCAN and 0.004 (2%) in HSE06, and at most by 0.04 of 1.5 eV.", "doubts": ["Some of these results are doubtful; see the notes after them."], "segregation_energy_on_the_site_nearest_the_fault's_middle_eV": {"r2SCAN": -0.194, "HSE06": -0.197, "PBEsol": -0.177}, "agreement": "The methods agree on the sign. They span 0.02, or 11% of their mean size.", "sites": [{"height_ang": -0.4, "segregation_energy_eV": {"r2SCAN": -0.194, "HSE06": -0.197, "PBEsol": -0.177}, "r2SCAN": {"without_the_guest": {"stacking": "hexagonal", "neighbours_ang": "3 Si at 2.358, 1 Si at 2.372"}, "neighbours_ang": "1 Si at 2.518, 3 Si at 2.537", "move_off_the_site_ang": 0.03, "bader_charge_e": 0.2, "segregation_on_the_coarser_mesh_eV": -0.194}}, {"height_ang": -2.77, "segregation_energy_eV": {"r2SCAN": -0.128, "HSE06": -0.131, "PBEsol": -0.12}, "r2SCAN": {"without_the_guest": {"stacking": "hexagonal", "neighbours_ang": "3 Si at 2.357, 1 Si at 2.372"}, "neighbours_ang": "1 Si at 2.517, 3 Si at 2.527", "move_off_the_site_ang": 0.01, "bader_charge_e": 0.2, "segregation_on_the_coarser_mesh_eV": -0.122}}, {"height_ang": -3.56, "segregation_energy_eV": {"r2SCAN": -0.097}, "r2SCAN": {"without_the_guest": {"stacking": "cubic", "neighbours_ang": "4 Si at 2.356"}, "neighbours_ang": "1 Si at 2.507, 3 Si at 2.534", "move_off_the_site_ang": 0.02, "bader_charge_e": 0.3, "segregation_on_the_coarser_mesh_eV": -0.093}}, {"height_ang": -5.91, "segregation_energy_eV": {"r2SCAN": -0.016}, "r2SCAN": {"without_the_guest": {"stacking": "cubic", "neighbours_ang": "4 Si at 2.355"}, "neighbours_ang": "1 Si at 2.506, 3 Si at 2.522", "move_off_the_site_ang": 0.01, "bader_charge_e": 0.2, "segregation_on_the_coarser_mesh_eV": -0.005}}, {"height_ang": -9.84, "segregation_energy_eV": {"r2SCAN": -0.006}, "r2SCAN": {"without_the_guest": {"stacking": "cubic", "neighbours_ang": "4 Si at 2.355"}, "neighbours_ang": "1 Si at 2.511, 3 Si at 2.523", "move_off_the_site_ang": 0.01, "bader_charge_e": 0.2, "segregation_on_the_coarser_mesh_eV": -0.001}}, {"height_ang": -12.19, "role": "the reference", "stands_at_eV": 0.0, "r2SCAN": {"without_the_guest": {"stacking": "cubic", "neighbours_ang": "4 Si at 2.355"}, "neighbours_ang": "1 Si at 2.511, 3 Si at 2.523", "move_off_the_site_ang": 0.01, "bader_charge_e": 0.2}}], "relaxation_volume_at_the_reference_from_the_cell's_pressure_r2SCAN_ang3": 11.2, "clean_fault_r2SCAN": {"energy_mJ_per_m2": 55.2, "expansion_along_the_normal_ang": 0.042, "volume_for_each_site_ang3": 20.16}, "perfect_crystal_r2SCAN": {"space_group": "Fd-3m (227)", "unstrained_cell_to_which_the_indices_refer": {"a_ang": 5.44, "b_ang": 5.44, "c_ang": 5.44, "alpha": 90.0, "beta": 90.0, "gamma": 90.0}, "bulk_modulus_at_fixed_shape_and_sites_GPa": 98, "unstrained_gap_on_its_own_denser_mesh_eV": 0.78}, "structures_r2SCAN": {"about": "The atoms are those nearest the guest, in Å from it, with z along the fault's normal.", "cell_ang": [[11.54, -6.663, 0.0], [0.0, 13.325, 0.0], [0.0, 0.0, 25.168]], "at_a_height_of_-0.4_ang": ["In 0.000 0.000 0.000", "Si 0.001 0.000 -2.518", "Si 2.059 1.189 0.886", "Si 0.001 -2.377 0.887", "Si -2.058 1.189 0.887", "Si -1.930 -3.367 0.030", "Si -3.881 0.013 0.030", "Si 1.952 3.355 0.029", "Si 3.882 0.012 0.030", "Si 1.931 -3.368 0.030", "Si -1.952 3.355 0.030", "Si -1.934 1.117 -3.185", "Si 1.935 1.117 -3.186", "Si 0.000 -2.234 -3.186", "Si 1.950 1.126 3.221", "Si 0.001 -2.252 3.222", "Si -1.951 1.127 3.222", "Si 0.000 0.000 3.961"], "at_the_reference": ["In 0.000 0.000 0.000", "Si -0.001 0.000 2.511", "Si 2.054 1.186 -0.858", "Si -0.001 -2.373 -0.858", "Si -2.055 1.186 -0.858", "Si 1.949 3.355 -0.015", "Si 3.880 0.011 -0.015", "Si -1.932 -3.366 -0.015", "Si 1.930 -3.367 -0.015", "Si -3.881 0.011 -0.015", "Si -1.951 3.355 -0.014", "Si -1.935 -1.116 3.178", "Si 1.933 -1.116 3.178", "Si -0.001 2.233 3.178", "Si 1.953 1.128 -3.180", "Si -0.001 -2.256 -3.180", "Si -1.955 1.128 -3.180"]}, "notes_on_the_results": {"doubts": ["In HSE06 a structure had a closed gap at its one k-point."]}, "run_times": ["r²SCAN relaxation of the perfect crystal, in VASP (2 atoms): 40 s on 16 vCPUs (AMD EPYC).", "r²SCAN relaxation of a fault, with single points of it and of the perfect crystal, in VASP (16 atoms): 158 s on 32 vCPUs (AMD EPYC).", "a search of a guest's sites and forms on the learned potential PET-MAD (192 atoms): 98 s on 16 vCPUs (AMD EPYC).", "r²SCAN runs of the wide cell without a guest, in VASP, 2 runs (192 atoms): 1,388 to 3,780 s each on 32 vCPUs (AMD EPYC).", "r²SCAN relaxation and single point of a guest at one site, in VASP, 6 runs (192 atoms): 7,811 to 14,319 s each on 32 vCPUs (AMD EPYC, Intel Xeon).", "HSE06 single points on r²SCAN's structures, in VASP, 3 runs (192 atoms): 746 to 1,498 s each on 32 vCPUs (AMD EPYC).", "PBEsol search for the perfect crystal's volume, in VASP (2 atoms): 10 s on 16 vCPUs (Intel Xeon).", "PBEsol single points on r²SCAN's structures, in VASP, 3 runs (192 atoms): 4,355 to 4,655 s each on 32 vCPUs (AMD EPYC, Intel Xeon)."]}